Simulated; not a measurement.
{"series": "Core-level shifts of the host's atoms around a guest on a site of Mg next to a vacancy of Mg in rock-salt MgO", "what_changes": "the guest and the charge, and with them at times the shape or the kind of site", "about": "These values are gathered from the members' own records, and the series may have further members that aren't given here. A pair of members is compared in the methods that have both. The methods disagree on it if two put it in opposite orders, each by more than any stated margin, and it's otherwise too close to tell if one is within that margin. Signs are counted likewise. A percentage is null where the mean size is within the margin. Agreement between methods doesn't show that they're right.", "quantities": [{"quantity": "the O 1s shift of any O that is bonded to H, or else of the defect's own O, or else of the one whose bonds it changes most, or if our count of bonds finds none, of the one within 5.5 Å that has the largest initial-state shift, against its own site in the perfect crystal (or, if it's on none, the mean of the sites), in eV", "methods_and_checks": ["Each is a ΔSCF shift in VASP, with a whole core hole, on r²SCAN's structure in a cell of 160 sites, and is positive for a higher binding energy. A small v is a vacancy. This method missed its lab check: r²SCAN's shifts of hosts' atoms were a mean 56% off those measured for the same bonds at surfaces, at interfaces and in films, mostly too large at charged defects and too small at neutral ones, and its shifts of guests were 89% off. That of Si–H in silicon had the wrong sign, and no metal's line was checked."], "members": [{"member": "Al_Mg–v_Mg(-1)", "note": "The O is on or near a site of its own, 1.9 Å from the nearest part of the defect, and has 1 Al at 1.90 Å and 4 Mg at 2.00 to 2.20 Å.", "r²SCAN": -0.56, "HSE06": -0.55, "PBEsol": -0.55}, {"member": "B_Mg–v_Mg(-1)", "note": "The O is on or near a site of its own, 1.5 Å from the nearest part of the defect, and has 1 B at 1.46 Å and 4 Mg at 2.11 to 2.27 Å. Another O's initial-state shift in r²SCAN is the other way, -1.19 eV against this one's +1.16.", "r²SCAN": 1.24, "HSE06": 1.26, "PBEsol": 1.15}, {"member": "Ga_Mg–v_Mg(-1)", "note": "The O is on or near a site of its own, 2.0 Å from the nearest part of the defect, and has 1 Ga at 1.96 Å and 4 Mg at 2.00 to 2.15 Å. Another O's initial-state shift in r²SCAN is the other way, +0.28 eV against this one's -0.34.", "r²SCAN": -0.51, "HSE06": -0.48, "PBEsol": -0.5}, {"member": "Sc_Mg–v_Mg(-1)", "note": "The O is on or near a site of its own, 2.0 Å from the nearest part of the defect, and has 4 Mg at 2.00 to 2.11 Å and 1 Sc at 2.03 Å.", "r²SCAN": -0.67, "HSE06": -0.63, "PBEsol": -0.64}, {"member": "Ti_Mg–v_Mg(0)", "note": "The O is on or near a site of its own, 1.9 Å from the nearest part of the defect, and has 1 Ti at 1.89 Å and 4 Mg at 2.05 to 2.25 Å. Another O's initial-state shift in r²SCAN is the other way, -0.89 eV against this one's +0.89.", "r²SCAN": 0.32, "HSE06": 0.39, "PBEsol": 0.29}], "agreement": {"margin": 0.1, "all methods": {"on_each_member's_sign": {"agree": 5, "disagree": 0}, "on_each_pair's_order": {"agree": 8, "disagree": 0, "too_close_to_tell": 2}}, "HSE06 against r²SCAN": {"on_each_member's_sign": {"agree": 5, "disagree": 0}, "on_each_pair's_order": {"agree": 8, "disagree": 0, "too_close_to_tell": 2}, "mean_difference": 0.034, "mean_absolute_difference_as_percent_of_the_mean_size": 5.2, "mean_absolute_difference_in_changes_between_members_as_percent_of_their_mean_size": 3.0}, "PBEsol against r²SCAN": {"on_each_member's_sign": {"agree": 5, "disagree": 0}, "on_each_pair's_order": {"agree": 8, "disagree": 0, "too_close_to_tell": 2}, "mean_difference": -0.014, "mean_absolute_difference_as_percent_of_the_mean_size": 5.2, "mean_absolute_difference_in_changes_between_members_as_percent_of_their_mean_size": 6.0}}}]}